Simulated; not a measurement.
{"series": "The Σ5 (210)[001] symmetric tilt boundary in diamond crystals", "what_changes": "the crystal", "about": "These values are gathered from the members' own records, and the series may have further members that aren't given here. A pair of members is compared in the methods that have both. The methods disagree on it if two put it in opposite orders, each by more than any stated margin, and it's otherwise too close to tell if one is within that margin. Signs are counted likewise. A percentage is null where the mean size is within the margin. Agreement between methods doesn't show that they're right.", "quantities": [{"quantity": "the boundary's energy, in J/m²", "methods_and_checks": [{"for": ["C", "Ge"], "about": "DFT at 0 K in the DFT code, on the lowest form that a search with potentials found, but for any that was set aside. r²SCAN relaxed it, and HSE06 and PBEsol are single points, scaled to their own bulk volumes. The parted faces keep the boundary's repeat, or a small multiple of it, with no larger reconstruction, and may keep part of the boundary. A larger repeat or a further search may find a weaker cut. Our energies of semiconductors' boundaries have no lab check, as we found no usable measurement in Si or Ge."}, {"for": ["Si"], "about": "DFT at 0 K in the DFT code, on the lowest form that a search with potentials found, but for any that was set aside. r²SCAN relaxed it, and HSE06 and PBEsol are single points, scaled to their own bulk volumes. The parted faces keep the boundary's repeat, with no larger reconstruction, and may keep part of the boundary. A larger repeat or a further search may find a weaker cut. Our energies of semiconductors' boundaries have no lab check, as we found no usable measurement in Si or Ge."}], "members": [{"member": "C", "r²SCAN": 2.876, "HSE06": 2.916, "PBEsol": 2.731}, {"member": "Ge", "r²SCAN": 0.364, "HSE06": 0.347, "PBEsol": 0.299}, {"member": "Si", "r²SCAN": 0.424, "HSE06": 0.404, "PBEsol": 0.338}], "agreement": {"margin": 0.02, "all methods": {"on_each_member's_sign": {"agree": 3, "disagree": 0}, "on_each_pair's_order": {"agree": 3, "disagree": 0}}, "HSE06 against r²SCAN": {"on_each_member's_sign": {"agree": 3, "disagree": 0}, "on_each_pair's_order": {"agree": 3, "disagree": 0}, "mean_difference": 0.001, "mean_absolute_difference_as_percent_of_the_mean_size": 2.1, "mean_absolute_difference_in_changes_between_members_as_percent_of_their_mean_size": 2.4}, "PBEsol against r²SCAN": {"on_each_member's_sign": {"agree": 3, "disagree": 0}, "on_each_pair's_order": {"agree": 3, "disagree": 0}, "mean_difference": -0.0987, "mean_absolute_difference_as_percent_of_the_mean_size": 8.1, "mean_absolute_difference_in_changes_between_members_as_percent_of_their_mean_size": 3.2}}}, {"quantity": "the work of separation, in J/m²", "methods_and_checks": [{"for": ["C", "Ge"], "about": "DFT at 0 K in the DFT code, on the lowest form that a search with potentials found, but for any that was set aside. r²SCAN relaxed it, and HSE06 and PBEsol are single points, scaled to their own bulk volumes. The parted faces keep the boundary's repeat, or a small multiple of it, with no larger reconstruction, and may keep part of the boundary. A larger repeat or a further search may find a weaker cut. Our energies of semiconductors' boundaries have no lab check, as we found no usable measurement in Si or Ge."}, {"for": ["Si"], "about": "DFT at 0 K in the DFT code, on the lowest form that a search with potentials found, but for any that was set aside. r²SCAN relaxed it, and HSE06 and PBEsol are single points, scaled to their own bulk volumes. The parted faces keep the boundary's repeat, with no larger reconstruction, and may keep part of the boundary. A larger repeat or a further search may find a weaker cut. Our energies of semiconductors' boundaries have no lab check, as we found no usable measurement in Si or Ge."}], "members": [{"member": "C", "r²SCAN": 7.84, "HSE06": 8.48, "PBEsol": 8.46}, {"member": "Ge", "r²SCAN": 1.96, "HSE06": 1.94, "PBEsol": 1.79}, {"member": "Si", "r²SCAN": 2.96, "HSE06": 2.96, "PBEsol": 2.79}], "agreement": {"margin": 0.04, "all methods": {"on_each_member's_sign": {"agree": 3, "disagree": 0}, "on_each_pair's_order": {"agree": 3, "disagree": 0}}, "HSE06 against r²SCAN": {"on_each_member's_sign": {"agree": 3, "disagree": 0}, "on_each_pair's_order": {"agree": 3, "disagree": 0}, "mean_difference": 0.207, "mean_absolute_difference_as_percent_of_the_mean_size": 5.2, "mean_absolute_difference_in_changes_between_members_as_percent_of_their_mean_size": 11.2}, "PBEsol against r²SCAN": {"on_each_member's_sign": {"agree": 3, "disagree": 0}, "on_each_pair's_order": {"agree": 3, "disagree": 0}, "mean_difference": 0.0933, "mean_absolute_difference_as_percent_of_the_mean_size": 7.5, "mean_absolute_difference_in_changes_between_members_as_percent_of_their_mean_size": 13.4}}}, {"quantity": "the excess volume, in Å³/Å²", "methods_and_checks": [{"for": ["C", "Ge"], "about": "DFT at 0 K in the DFT code, on the lowest form that a search with potentials found, but for any that was set aside. r²SCAN relaxed it, and HSE06 and PBEsol are single points, scaled to their own bulk volumes. The parted faces keep the boundary's repeat, or a small multiple of it, with no larger reconstruction, and may keep part of the boundary. A larger repeat or a further search may find a weaker cut. Our energies of semiconductors' boundaries have no lab check, as we found no usable measurement in Si or Ge."}, {"for": ["Si"], "about": "DFT at 0 K in the DFT code, on the lowest form that a search with potentials found, but for any that was set aside. r²SCAN relaxed it, and HSE06 and PBEsol are single points, scaled to their own bulk volumes. The parted faces keep the boundary's repeat, with no larger reconstruction, and may keep part of the boundary. A larger repeat or a further search may find a weaker cut. Our energies of semiconductors' boundaries have no lab check, as we found no usable measurement in Si or Ge."}], "members": [{"member": "C", "r²SCAN": 0.06}, {"member": "Ge", "r²SCAN": 0.04}, {"member": "Si", "r²SCAN": 0.03}]}]}